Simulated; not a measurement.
{"series": "The size of Nb on a site of Si in crystals with a gap, at the charge -1", "what_changes": "the host", "about": "These values are gathered from the members' own records, and the series may have further members that aren't given here. A pair of members is compared in the methods that have both. The methods disagree on it if two put it in opposite orders, each by more than any stated margin, and it's otherwise too close to tell if one is within that margin. Signs are counted likewise. A percentage is null where the mean size is within the margin. Agreement between methods doesn't show that they're right.", "quantities": [{"quantity": "the relaxation volume with the Fermi level tied to the valence band's edge, in Å³", "methods_and_checks": ["Plane-wave PAW DFT, from supercells' stresses, with each method on its own lattice. Against measurements, and as a share of their mean size, HSE06 missed the volumes of 12 dopants in Si, Ge, GaAs and diamond by 20% on average, the pressure shifts of 16 levels in Si, Ge, GaAs and InP by 19%, and the traceless dipoles of 6 defects in Si and diamond by 26%, with every clear sign right. Most of those levels' shifts are largely the band's own. No other host was checked, and so no oxide or nitride."], "members": [{"member": "4H-SiC", "HSE06": 9.6, "DD-r²SCAN": 10.0, "r²SCAN": 9.8}, {"member": "SiGe ordered as zinc blende", "HSE06": 11.6, "DD-r²SCAN": 11.5, "r²SCAN": 11.2}, {"member": "silicon", "HSE06": 9.9, "DD-r²SCAN": 9.9, "r²SCAN": 9.4}, {"member": "α-quartz", "note": "This volume may depend on the supercell."}, {"member": "β-Si3N4", "HSE06": 11.8, "DD-r²SCAN": 12.1, "r²SCAN": 12.1}]}]}